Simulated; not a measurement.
{"property": "nucleation of a metal on a surface: a small cluster, flat against heaped", "metal": "Bi", "atoms": 2, "substrate": "monolayer 1T-SnS₂", "series": ["Bi clusters on monolayer 1T-SnS₂, by the number of atoms", "Clusters of 2 atoms on monolayer 1T-SnS₂, by the metal", "Clusters of 2 Bi atoms, by the substrate"], "slab": "It's one free-standing layer. Its cell has 48 atoms.", "method": "Plane-wave PAW DFT, with a dipole correction, a 2×2 k-mesh and 0.03 eV of Gaussian smearing, from which the energies are extrapolated to none. r²SCAN+rVV10 (cutoff 450 eV) chose the structures. PBEsol (420 eV) and rev-vdW-DF2 (420 eV) relaxed those again wherever they give a value, with no wider search. Each of these has its own lattice constant. HSE06+D3(BJ) (420 eV) gives single points on r²SCAN+rVV10's structures. In the DFT code each final energy had a search for lower electronic states with collinear spins, which doesn't try every magnetic order. There is no spin–orbit, zero-point or thermal term, and no vibrations were calculated. The free atom is in each method's lowest state, which needn't be the real atom's.", "search": "The learned potentials PET-MAD-S v1.6.0 and PET-OMat-S v1.0.0 (with D3) and a third one relaxed 406 random, grown and altered starts, some of them as deep as the lone adatom, and any that split or came within 4.3 Å of its periodic image was dropped. r²SCAN+rVV10 at 450 eV on a 1×1 k-mesh shifted off Γ began to relax 15 of their low structures, and went on with 8, of which 3 had the full settings. A potential also chose some of the relaxations' steps, but every structure here ends on DFT's own forces (at most 0.06 eV/Å, or 0.08 in the other relaxed methods). The lone adatom was relaxed from a structure that another search had found.", "definitions": "A cluster is heaped if an atom sits on top of others, or stands over 1.2 Å above one and clearly further from the slab, so an upright one counts. Any other is called flat, and can be tilted, puckered or even three-dimensional. Either may be a saddle. One under which a bond of the slab has parted counts apart, as reacted. Reactions, alloying and defects weren't searched for. But for their difference, the energies are of the lower of flat and heaped, and a positive binding is a gain.", "known_errors": "This method missed our own marks against measurements. In r²SCAN+rVV10, dimers' binding on metals had a median error of 47% (0.09 eV; always guessing the measured median gives 34%), too strong in 6 of 14, with the right sign in 10 of 11 changes over 0.1 eV. Lone atoms' binding, nearly all on metals, had a median error of 26% (0.53 eV; always guessing the measured median gives 15%), too strong in 21 of 26, with the right sign in 48 of 62 changes over 0.1 eV. Whether the flat cluster of six is the lower gave the observed wetting in 50 of 59 pairs, and wrongly said 'wets' in 9 and 'does not wet' in 0, while guessing that metals alone are wetted gets 50. No nitride, silica or passivated face was among these. A search of twice the effort from another seed, on 25 random pairs of this sort, ended over 0.1 eV lower for 8 of 129 structures and as much higher for 1 (by at most 1.2 eV, or 11% of that one's binding against free atoms). It found 6 forms that the first hadn't, and missed 3. With a denser mesh (and a metal one layer thicker) or a wider sheet, the binding per atom of 12 clusters of four against free atoms moved by at most 0.09 eV (2%). Heaped less flat moved by at most 0.11 eV (10% of its mean size), but for one case whose new search missed the lowest heap, by 2.0 eV.", "doubts": ["Some of these results are doubtful; see the notes after them."], "energies_eV": {"heaped less flat, for the whole cluster (positive if flat is lower)": {"r²SCAN+rVV10": 0.11, "PBEsol": 0.49, "rev-vdW-DF2": 0.5, "HSE06+D3(BJ)": 0.2}, "binding per atom, against lone adatoms": {"r²SCAN+rVV10": 0.46, "PBEsol": 0.21, "HSE06+D3(BJ)": 0.42}, "binding of the last atom, against a lone adatom": {"r²SCAN+rVV10": 0.92, "PBEsol": 0.42, "HSE06+D3(BJ)": 0.84}, "binding per atom, against free atoms": {"r²SCAN+rVV10": 1.31, "PBEsol": 1.89, "rev-vdW-DF2": 1.89, "HSE06+D3(BJ)": 1.52}}, "agreement_on_the_sign": {"heaped less flat, for the whole cluster (positive if flat is lower)": "all 4 methods agree", "binding per atom, against lone adatoms": "all 3 methods agree"}, "structures_in_r²SCAN+rVV10": {"surface_cell_ang": [[14.62, 0.0], [7.31, 12.66]], "flat": {"shape": "a line", "raised_atoms": 0, "distances_between_neighbours_ang": [2.86], "each_atom's_nearest_in_the_slab_ang": ["S 2.60", "S 2.58"], "heights_over_the_clean_slab's_highest_atom_but_H_ang": [2.25, 2.47], "largest_move_of_a_slab_atom_but_H_ang": 0.12, "bader_charge_e": 0.72, "atoms'_Hirshfeld_moments_muB": [0.0, 0.0], "moment_of_the_cell_muB": 0.0, "highest_filled_and_lowest_empty_level_on_the_mesh_from_the_vacuum_eV": [-4.67, -4.6], "binding_within_the_cluster_lifted_off_and_frozen_eV": 2.1, "binding_of_that_frozen_cluster_to_the_slab_eV": 0.53, "distance_to_its_periodic_image_ang": 12.2, "atoms_from_its_middle_ang": ["Bi 0.04 1.43 -0.11", "Bi -0.04 -1.43 0.11"], "nearest_slab_atoms_ang": ["S -0.49 -1.87 -2.39", "S 1.31 1.35 -2.38", "S -2.34 1.33 -2.34"]}, "heaped": {"shape": "a line", "raised_atoms": 1, "distances_between_neighbours_ang": [2.67], "each_atom's_nearest_in_the_slab_ang": ["S 4.92", "S 3.58"], "heights_over_the_clean_slab's_highest_atom_but_H_ang": [4.92, 3.02], "largest_move_of_a_slab_atom_but_H_ang": 0.02, "bader_charge_e": 0.1, "atoms'_Hirshfeld_moments_muB": [-0.9, 0.7], "moment_of_the_cell_muB": 0.0, "highest_filled_and_lowest_empty_level_on_the_mesh_from_the_vacuum_eV": [-5.53, -5.05], "binding_within_the_cluster_lifted_off_and_frozen_eV": 2.24, "binding_of_that_frozen_cluster_to_the_slab_eV": 0.27, "distance_to_its_periodic_image_ang": 13.2, "atoms_from_its_middle_ang": ["Bi 0.81 -0.47 0.95", "Bi -0.81 0.47 -0.95"], "nearest_slab_atoms_ang": ["S 0.87 -0.50 -3.96", "S -0.96 2.68 -3.97", "S -2.80 -0.50 -3.97"]}}, "states_in_HSE06+D3(BJ)": {"flat": {"moment_of_the_cell_muB": 0.0, "highest_filled_and_lowest_empty_level_on_the_mesh_from_the_vacuum_eV": [-4.69, -4.44]}, "heaped": {"moment_of_the_cell_muB": 0.0, "highest_filled_and_lowest_empty_level_on_the_mesh_from_the_vacuum_eV": [-5.64, -4.89]}, "clean slab": {"band_edges_from_the_vacuum_on_a_3x3_mesh_through_Gamma_eV": [-7.41, -4.94]}, "D3's_part_of_heaped_less_flat_which_can_jump_with_coordination_eV": 0.45}, "lone_adatom": {"binding_against_the_free_atom_eV": {"r²SCAN+rVV10": 0.85, "PBEsol": 1.67, "HSE06+D3(BJ)": 1.1}, "in_r²SCAN+rVV10": {"each_atom's_nearest_in_the_slab_ang": ["S 2.67, S 2.67, S 2.67, Sn 2.86"], "heights_over_the_clean_slab's_highest_atom_but_H_ang": [0.85], "largest_move_of_a_slab_atom_but_H_ang": 0.56, "bader_charge_e": 1.01, "atoms'_Hirshfeld_moments_muB": [0.0], "moment_of_the_cell_muB": 0.0, "work_function_eV": 4.75}}, "free_atom's_unpaired_electrons": {"r²SCAN+rVV10": 3.0, "PBEsol": 3.0, "rev-vdW-DF2": 3.0, "HSE06+D3(BJ)": 3.0}, "clean_slab_in_r²SCAN+rVV10": {"band_edges_from_the_vacuum_on_a_3x3_mesh_through_Gamma_eV": [-7.12, -5.16]}, "notes_on_the_results": {"doubts": ["The program questioned the state or energy of the lone adatom in HSE06+D3(BJ) (excitonic_instability)."]}, "run_times": ["relaxations with a learned potential, and not DFT, 5 runs (49 to 50 atoms): 1 to 9 s each on one shared H100.", "search for a cluster's structures on the learned potential PET-MAD-S v1.6.0, 2 runs (49 to 50 atoms): 64 to 101 s each on 8 vCPUs (AMD EPYC, Intel Xeon).", "search for a cluster's structures on the learned potential PET-OMat-S v1.0.0, 2 runs (49 to 50 atoms): 64 to 107 s each on 8 vCPUs (AMD EPYC, Intel Xeon).", "r²SCAN+rVV10 points of a first look at a cluster, in the DFT code, 6 runs (49 to 50 atoms): 12 to 15 s each on one H100.", "r²SCAN+rVV10 points of a first look at a cluster (first steps chosen on PET-MAD-S v1.6.0, corrected to them), in the DFT code, 8 runs (49 to 50 atoms): 18 to 36 s each on one H100.", "r²SCAN+rVV10 points of a first look at a cluster (first steps chosen on PET-OMat-S v1.0.0, corrected to them), in the DFT code, 9 runs (49 to 50 atoms): 17 to 23 s each on one H100.", "r²SCAN+rVV10 points that relax a cluster (first steps chosen on PET-MAD-S v1.6.0, corrected to them), in the DFT code, 5 runs (49 to 50 atoms): 15 to 38 s each on one H100.", "r²SCAN+rVV10 points that relax a cluster (first steps chosen on PET-OMat-S v1.0.0, corrected to them), in the DFT code, 3 runs (49 to 50 atoms): 13 to 17 s each on one H100.", "r²SCAN+rVV10 points that relax a cluster, in the DFT code, 2 runs (49 to 50 atoms): 11 to 13 s each on one H100.", "r²SCAN+rVV10 points that relax a cluster, with the search for lower states (first steps chosen on PET-MAD-S v1.6.0, corrected to them), in the DFT code, 3 runs (49 to 50 atoms): 25 to 34 s each on one H100.", "r²SCAN+rVV10 points that relax a cluster, with the search for lower states (first steps chosen on PET-OMat-S v1.0.0, corrected to them), in the DFT code, 2 runs (49 to 50 atoms): 28 to 50 s each on one H100.", "search for a cluster's structures at the lone adatom's depth, on the learned potential PET-MAD-S v1.6.0 (50 atoms): 52 s on 16 vCPUs (AMD EPYC).", "search for a cluster's structures at the lone adatom's depth, on the learned potential PET-OMat-S v1.0.0 (50 atoms): 48 s on 16 vCPUs (AMD EPYC).", "PBEsol points that relax a cluster, with the search for lower states (first steps chosen on PET-MAD-S v1.6.0, corrected to them), in the DFT code, 2 runs (50 atoms): 29 to 38 s each on one H100.", "rev-vdW-DF2 points that relax a cluster, with the search for lower states (first steps chosen on PET-MAD-S v1.6.0, corrected to them), in the DFT code, 2 runs (50 atoms): 31 to 37 s each on one H100.", "HSE06+D3(BJ) single point of a cluster on its slab, with the search for lower states, in the DFT code, 4 runs (49 to 50 atoms): 26 to 51 s each on one H100.", "r²SCAN+rVV10 single points of a cluster lifted off its slab, with the search for lower states, in the DFT code, 2 runs (2 atoms): 9 to 10 s each on one H100.", "r²SCAN+rVV10 scan of a sheet's lattice constant in the DFT code (3 atoms): 14 s on 8 vCPUs (AMD EPYC).", "r²SCAN+rVV10 relaxation of a clean slab (48 atoms): 75 s on 16 vCPUs (AMD EPYC).", "test of whether clusters break a slab's bonds, on the learned potential PET-MAD-S v1.6.0 (52 atoms): 68 s on 4 vCPUs (Intel Xeon).", "test of whether clusters break a slab's bonds, on the learned potential PET-OMat-S v1.0.0 (52 atoms): 61 s on 4 vCPUs (Intel Xeon).", "drawing of a cluster's random starts, 14 runs (49 to 54 atoms): 2 to 4 s each on 4 vCPUs (AMD EPYC, Intel Xeon).", "PBEsol scan of a sheet's lattice constant in the DFT code (3 atoms): 15 s on 8 vCPUs (AMD EPYC).", "PBEsol relaxation of a clean slab, 2 runs (48 atoms): 13 to 287 s each on 16 vCPUs (AMD EPYC, Intel Xeon).", "PBEsol points that relax a cluster, with the search for lower states (first steps chosen on PET-OMat-S v1.0.0, corrected to them), in the DFT code (49 atoms): 21 s on one H100.", "rev-vdW-DF2 scan of a sheet's lattice constant in the DFT code (3 atoms): 21 s on 8 vCPUs (AMD EPYC).", "rev-vdW-DF2 relaxation of a clean slab, 2 runs (48 atoms): 18 to 114 s each on 16 vCPUs (AMD EPYC, Intel Xeon 6975P-C).", "rev-vdW-DF2 points that relax a cluster, with the search for lower states (first steps chosen on PET-OMat-S v1.0.0, corrected to them), in the DFT code (49 atoms): 24 s on one H100.", "r²SCAN+rVV10 points that relax a cluster, with the search for lower states, in the DFT code (49 atoms): 21 s on one H100.", "PBEsol points that relax a cluster, with the search for lower states, in the DFT code (49 atoms): 12 s on one H100.", "rev-vdW-DF2 points that relax a cluster, with the search for lower states, in the DFT code (49 atoms): 15 s on one H100.", "r²SCAN+rVV10 single point of a clean slab, with the search for lower states, in the DFT code (48 atoms): 62 s on 16 vCPUs (AMD EPYC).", "r²SCAN+rVV10 states of a free atom in the DFT code (1 atoms): 44 s on 8 vCPUs (AMD EPYC).", "r²SCAN+rVV10 single point of a clean slab, for its band edges, in the DFT code (48 atoms): 9 s on one H200.", "PBEsol single point of a clean slab, with the search for lower states, in the DFT code (48 atoms): 36 s on 16 vCPUs (AMD EPYC).", "PBEsol states of a free atom in the DFT code (1 atoms): 13 s on 8 vCPUs (AMD EPYC).", "rev-vdW-DF2 single point of a clean slab, with the search for lower states, in the DFT code (48 atoms): 49 s on 16 vCPUs (AMD EPYC).", "rev-vdW-DF2 states of a free atom in the DFT code (1 atoms): 22 s on 8 vCPUs (AMD EPYC).", "HSE06+D3(BJ) single point of a clean slab, with the search for lower states, in the DFT code (48 atoms): 22 s on one H200.", "HSE06+D3(BJ) states of a free atom in the DFT code (1 atoms): 27 s on 8 vCPUs (AMD EPYC).", "HSE06+D3(BJ) single point of a clean slab, for its band edges, in the DFT code (48 atoms): 7 s on one H200."]}